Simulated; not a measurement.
{"formula": "LiZn5F12", "space_group": "Cmmm", "property": "plasma frequency and Fermi velocity", "method": {"name": "r²SCAN", "program": "The DFT code and BoltzTraP2 26.3.1", "known_error": "In our tests on 28 metals, its plasma frequencies missed the measured ones by 13% in the median and were mostly too high, most of all in the magnets Fe and FeSn, at 1.7 and 2.6 times the measured."}, "notes": ["BoltzTraP2 interpolated the bands from 444 irreducible k-points. The sums over the Fermi surface are at 300 K, without spin–orbit coupling. The plasma frequency is Drude's, unscreened. All electrons are taken to have one mean free path λ, which isn't calculated. Correlations that make electrons heavier are left out.", "These are the figures of the magnetic order that is given, and can change much with that order.", "The remaining notes are on the crystal's structure and ground state.", "Without a U, r²SCAN can turn an insulating oxide or halide with moments into a metal.", "r²SCAN can give a metal moments that are too large, or that the real one lacks, and can choose the wrong order."], "caution": "The crystal's structure or ground state is in some doubt; see the notes after the results.", "structure": {"cell": {"a": 6.53, "b": 6.624, "c": 9.279}, "sites": [["Li", "2a", 0, 0, 0], ["Zn", "2c", 0.5, 0, 0.5], ["Zn", "4k", 0, 0, 0.3276], ["Zn", "4l", 0, 0.5, 0.1606], ["F", "4h", 0.1938, 0, 0.5], ["F", "4i", 0, 0.3014, 0], ["F", "8n", 0, 0.3036, 0.3338], ["F", "8o", 0.2025, 0, 0.1714]], "relaxed_in": "r²SCAN", "starting_structure": "a guess, made by putting other elements into another crystal's structure, and relaxing or resizing it with learned potentials"}, "values": {"plasma_frequency_eV": 1.17, "rms_fermi_velocity_1e5_m_per_s": 1.33, "resistivity_times_mean_free_path_1e-16_ohm_m2": 55.8, "lowest_plasma_frequency_eV": 0.32, "highest_plasma_frequency_eV": 1.87, "resistivity_times_mean_free_path_along_best_axis_1e-16_ohm_m2": 23.9, "resistivity_times_mean_free_path_along_worst_axis_1e-16_ohm_m2": 392, "spin_polarisation_of_current_percent": -100}, "ground_state": {"method": "r²SCAN", "program": "dft", "energy_above_hull_meV_per_atom": 0, "magnetic_order": "ferromagnetic", "kind_of_order_is_decided_in_this_method": false}, "notes_on_the_results": {"notes": ["The plasma frequency is 1.87 eV along a, 0.70 along b and 0.32 along c, with a root mean square of 1.17.", "The resistivity times λ is 23.9 × 10⁻¹⁶ Ω m² along a, 107 along b and 392 along c, with a harmonic mean of 55.8.", "The mean plasma frequency is 0.03 eV for the majority spin and 1.17 eV for the minority spin, which add in squares. In these sums the two spins have 0.00 and 0.33 states per eV and atom. With one relaxation time, the current's spin polarisation is 100%, in favour of the minority spin.", "The remaining notes are on the crystal's structure and ground state.", "The magnetic order is undecided, since a rougher run with opposed spins, which are slight within the atomic spheres, ended near or below parallel spins and wasn't followed up.", "The ground state's Fermi level lies about 0.2 eV below a gap of about 4.9 eV, with 1 hole between them for every 18 atoms."]}, "run_times": {"this_property": ["r²SCAN single point with band energies, 6 runs (18 atoms, 432 k-points, spin-polarised): from 23 s (bands at 171 k-points) to 35 s (bands at 320 k-points) on 16 vCPUs, summing to 2.8 min.", "BoltzTraP2, band interpolation and Boltzmann transport, 3 runs (18 atoms, 11 bands): from 4 s (444 irreducible k-points) to 5 s (171 irreducible k-points) on 4 vCPUs (Intel Xeon), summing to 14 s.", "Together these used 45 vCPU-minutes."]}}